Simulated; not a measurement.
{"formula": "Cs3LaP2S8", "space_group": "P2_1", "property": "Bader charges", "method": {"name": "r²SCAN+rVV10, with Bader's analysis of the density", "program": "our DFT code", "known_error": "In our tests on over 100 crystals, our DFT code's and VASP's mean charges of an element differed by 0.01 e in the median, and by about 0.3 e at most, in perchlorates, where our DFT code's match a calculation with all the electrons."}, "notes": ["Sites are numbered by element in the order of the structure's list, and are given only where an element's atoms differ by 0.05 e or more.", "A Bader charge is not an oxidation state: in a salt it's usually smaller, and in an alloy it also counts how the atoms share the space.", "Our own script averages the atoms' charges, and gives any maximum of the density on a bond between two like atoms of a non-metal or metalloid to those atoms.", "The remaining notes are on the crystal's structure and ground state.", "The gap in r²SCAN+rVV10 is typically 20 to 30% too narrow, by our tests."], "values": {"mean_charges_e": {"Cs": 0.83, "La": 1.95, "P": 1.61, "S": -0.96}, "charges_of_unlike_sites_e": {"S1": -1.01, "S2": -0.94, "S3": -0.95, "S4": -0.94, "S5": -0.97, "S6": -0.95, "S7": -0.95, "S8": -0.96}, "mean_basin_volumes_Å3": {"Cs": 37.2, "La": 21.0, "P": 9.9, "S": 31.7}}, "structure": {"cell": {"a": 10.028, "b": 6.91, "c": 11.714, "beta": 90.01}, "sites": [["Cs", "2a", 0.0975, -0.0049, 0.3448], ["Cs", "2a", 0.1325, 0.5, 0.0811], ["Cs", "2a", 0.3439, 0.4944, 0.5584], ["La", "2a", 0.3941, 0.9797, 0.8503], ["P", "2a", 0.1348, -0.0025, 0.6903], ["P", "2a", 0.4049, 0.0154, 0.1615], ["S", "2a", 0.0441, 0.5, 0.3868], ["S", "2a", 0.1547, 0.755, 0.7921], ["S", "2a", 0.1625, 0.236, 0.7931], ["S", "2a", 0.2382, 0.0022, 0.0615], ["S", "2a", 0.301, 0.9927, 0.5882], ["S", "2a", 0.3965, 0.2504, 0.2672], ["S", "2a", 0.4197, 0.7682, 0.2558], ["S", "2a", 0.4344, 0.5576, 0.945]], "relaxed_in": "r²SCAN+rVV10", "starting_structure": "a guess, made by putting other elements into another crystal's structure, and relaxing or resizing it with learned potentials"}, "ground_state": {"method": "r²SCAN+rVV10", "program": "our DFT code", "energy_above_hull_meV_per_atom": 0, "magnetic_order": "none"}, "run_times": {"this_property": ["Our DFT code, r²SCAN+rVV10 single point with Bader charges (28 atoms, 48 k-points): 60 s on 16 vCPUs (Intel Xeon)."]}}